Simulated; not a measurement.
{"property": "binding of a point defect to a dislocation", "host": "Al", "host_structure": "fcc", "dislocation": "1/2⟨110⟩ edge dislocation", "burgers_vector": "1/2⟨110⟩, 2.84 Å long", "line": "⟨112⟩", "glide_plane": "{111}", "defect": "Sn in place of Al", "series": ["Substitutes for Al, and its vacancy, at the 1/2⟨110⟩ edge dislocation in Al, by defect", "Sn in place of Al at the dislocations of Al, by dislocation", "Substitutional Sn at the 1/2⟨110⟩ edge dislocation in fcc elements, by host"], "definition": "The defect's energy in the perfect crystal less that at its best place found at the core, each over the same cell without it, so that a positive value means attraction. The defect is defined by the atoms added and removed, and may take any shape.", "cell": "A periodic cell of 744 atoms, 9.8 Å long along the line, has two straight dislocations of opposite sign. Each lies 25 Å from the nearest other, and the cell was strained to cancel its mean normal stresses across the line, which leaves shear stresses of up to 0.4 GPa. Like dislocations repeat every 44 Å on a glide plane, which makes a split or spread core narrower than a lone one. One dislocation takes the defect.", "method": "Plane-wave PAW DFT in our DFT code, at 0 K, with no vibrations or spin–orbit coupling. Every run has a cutoff of 330 eV (the middle of its fade, and below the program's default for many elements) and Gaussian smearing of 0.25 eV. PBEsol relaxed the structures, at its own lattice. The values in r²SCAN and RPBE are single points on those, scaled to each one's own volume. Each supercell's energy follows our DFT code's search for lower electronic states, magnetic ones included. The reference is a perfect supercell of 288 atoms with the same length along the line. Forces are under 0.02 eV/Å, with the atoms over 11 Å across the line from the defect held, on a 1×1×2 k-mesh that is shifted by a quarter step. Half-shifted meshes of 2×2×7 and 3×3×7 in the two cells, run from the same moments with no new search, change PBEsol's binding by +0.00 eV, which is added to each method's value. They also decide between places within 0.08 eV.", "search": "At the core the learned potential PET-MAD made 45 relaxations, from unlike sites and from random leaps. DFT relaxed 6 structures: the lowest of those and some sites picked for their strain or bonding. The perfect crystal was searched likewise, with 1 in DFT.", "known_errors": "This kind of calculation narrowly missed its check against measurements. r²SCAN gave 9 of 13 bindings within a factor of 1.5 (median error 18%), while H in Al, N in Fe, O in Ta and Ag in Al were 36 to 70% too weak. Differences between like cases had 13 of 16 signs right, but a median error of 53%, where 50% was allowed. That covers only the hosts Al, Fe, Ni, Cu, Ag, Ta and W. In a test with embedded-atom potentials, this cell bound a vacancy 16% more strongly in Al and 26% more strongly in Cu than a cell over twice as wide. In 5 DFT repeats, a line at least half as long again changed the binding by 0.015 eV (3%) on average. In 11 random cases, a search twice as wide and from another seed changed none by over 0.03 eV (3%). On nine bindings in Al, Cu, Mo and W, eight of them in smaller cells, r²SCAN in VASP differed by 0.012 eV (2%) on average, and by at most 0.035 eV (9%). On 27 in Al, Nb and Ta it differed by 0.029 eV (4%) on average, and most for Fe, whose moments differed too: by 0.12 eV (14%) in Ta, and by 0.23 eV in Nb, where our DFT code found no binding. In 58 tests of r²SCAN, PBEsol and RPBE on small cells, these settings gave forces within 0.5% of those at 600 eV with the default cores.", "binding_energy_eV": {"PBEsol": 0.44, "r²SCAN": 0.52, "RPBE": 0.48}, "agreement": "All find attraction. They span 0.08 eV, or 17% of their mean size.", "by_place": {"about": "PBEsol's binding at each unlike place that it relaxed, on the relaxations' mesh, plus the finer meshes' change of the best place's binding. So the other rows can be 0.1 eV off.", "columns": ["x from the core's middle (Å)", "y", "the clean site's volume (% over the crystal's)", "nearest atoms", "binding (eV)"], "rows": [[0.7, 1.4, 7.4, "12 Al at 2.83–3.32 Å", 0.44], [2.2, 1.4, 7.9, "13 Al at 2.84–3.54 Å", 0.42], [-2.4, 1.4, 8.0, "13 Al at 2.84–3.51 Å", 0.42], [3.4, -12.7, 0.0, "12 Al at 2.91–2.94 Å", -0.01, "between the dislocations"], [4.6, -0.9, -1.9, "11 Al at 2.77–3.04 Å", -0.08], [3.3, -3.4, -2.4, "12 Al at 2.80–3.03 Å", -0.14]]}, "structures_in_PBEsol": {"about": "Of the main states. Atoms are given in Å from the guest, with z along the line, and at the core y normal to {111}. The crystal's nearest neighbours are 2.84 Å apart. A Löwdin charge depends on its basis, and suits only a comparison of the two places.", "clean_core": {"atoms_unlike_the_crystal's_by_common_neighbour_analysis_in_4.92_ang_of_line": {"hcp": 7, "other": 8}}, "at_the_core": {"ang_from_the_core's_middle": 1.5, "side": "away from the extra half-plane (stretched)", "clean_site's_Voronoi_volume_percent_over_the_crystal's": 7.4, "nearest_atoms": "12 Al at 2.83–3.32 Å", "ang_off_its_site": 0.1, "host_atoms_that_moved_over_0.3_bonds": 0, "Lowdin_charge_e": 0.14, "moment_added_to_the_cell_muB": 0.0, "atoms": ["Sn 0.00 0.00 0.00", "Al -0.10 -2.54 -1.25", "Al 1.66 2.25 0.70", "Al -1.69 2.23 0.72", "Al 0.00 2.20 -1.89", "Al 1.69 -0.05 2.52", "Al 1.24 -2.49 1.26", "Al -1.79 -0.02 -2.48", "Al -1.70 -0.05 2.57", "Al -1.44 -2.46 1.24", "Al 1.80 -0.03 -2.54", "Al 3.30 -0.01 -0.09", "Al -3.32 -0.02 -0.02", "Al 2.55 -2.43 -1.16", "Al 0.00 2.15 3.13", "Al -2.75 -2.43 -1.20", "Al 3.10 2.28 -1.79"]}, "in_the_perfect_crystal": {"nearest_atoms": "12 Al at 2.92–2.93 Å", "ang_off_its_site": 0.0, "host_atoms_that_moved_over_0.3_bonds": 0, "Lowdin_charge_e": 0.14, "moment_added_to_the_cell_muB": 0.0, "atoms": ["Sn 0.00 0.00 0.00", "Al 1.47 0.00 -2.52", "Al -1.47 0.00 2.52", "Al -1.47 0.00 -2.52", "Al 1.47 0.00 2.52", "Al -1.46 2.39 0.84", "Al 1.46 -2.39 -0.84", "Al -1.47 -2.39 -0.84", "Al 0.00 2.39 -1.69", "Al 1.47 2.39 0.84", "Al 0.00 -2.39 1.69", "Al 2.93 0.00 0.00", "Al -2.93 0.00 0.00", "Al 0.00 -2.32 -3.26", "Al 0.00 2.32 3.26", "Al 2.84 2.32 -1.64", "Al -2.84 -2.32 1.64", "Al -2.84 2.32 -1.64", "Al 2.84 -2.32 1.64"]}}, "run_times": ["PBEsol relaxation of the host alone in the dipole's cell, with a search for lower electronic states, in our DFT code (744 atoms): 41 s on one H100.", "a search of a defect's sites and shapes, with the learned potential PET-MAD, 2 runs (288 to 744 atoms): 92 to 273 s each on 16 vCPUs (AMD EPYC, Intel Xeon).", "PBEsol relaxation of the defect in the dipole's cell, with a search for lower electronic states, in our DFT code, 3 runs (744 atoms): 45 to 46 s each on one H100.", "PBEsol relaxation of the defect in the dipole's cell, with a search for lower electronic states, in our DFT code, 3 runs (744 atoms): 41 to 46 s each on one H200.", "PBEsol single point of the host alone in the dipole's cell, on a finer mesh, in our DFT code (744 atoms): 31 s on one H100.", "PBEsol single point of the defect in the dipole's cell, on a finer mesh, in our DFT code, 3 runs (744 atoms): 27 to 32 s each on one H200.", "r²SCAN single point of the defect in the dipole's cell, with a search for lower electronic states, in our DFT code (744 atoms): 43 s on one H200.", "r²SCAN single point of the host alone in the dipole's cell, with a search for lower electronic states, in our DFT code (744 atoms): 47 s on one H100.", "RPBE single point of the defect in the dipole's cell, with a search for lower electronic states, in our DFT code (744 atoms): 31 s on one H200.", "RPBE single point of the host alone in the dipole's cell, with a search for lower electronic states, in our DFT code (744 atoms): 30 s on one H200.", "PBEsol relaxation of the host alone in the perfect supercell, with a search for lower electronic states, in our DFT code (288 atoms): 209 s on 8 vCPUs (AMD EPYC).", "PBEsol relaxation of the defect in the perfect supercell, with a search for lower electronic states, in our DFT code (288 atoms): 317 s on 8 vCPUs (AMD EPYC).", "PBEsol single point of the host alone in the perfect supercell, on a finer mesh, in our DFT code (288 atoms): 161 s on 32 vCPUs (AMD EPYC).", "PBEsol single point of the defect in the perfect supercell, on a finer mesh, in our DFT code (288 atoms): 108 s on 32 vCPUs (AMD EPYC).", "r²SCAN single point of the defect in the perfect supercell, with a search for lower electronic states, in our DFT code (288 atoms): 349 s on 8 vCPUs (AMD EPYC).", "r²SCAN single point of the host alone in the perfect supercell, with a search for lower electronic states, in our DFT code (288 atoms): 309 s on 8 vCPUs (AMD EPYC).", "RPBE single point of the defect in the perfect supercell, with a search for lower electronic states, in our DFT code (288 atoms): 256 s on 8 vCPUs (AMD EPYC).", "RPBE single point of the host alone in the perfect supercell, with a search for lower electronic states, in our DFT code (288 atoms): 231 s on 8 vCPUs (AMD EPYC)."]}